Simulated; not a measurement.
{"title": "Electromigration barriers: the Cu interstitial in Cu3Al", "crystal": {"formula": "Cu3Al", "structure": "space group Pmmn", "space group": "Pmmn (59)", "r²SCAN conventional cell's edges in Å, and its angles": [4.187, 5.139, 4.477, 90.0, 90.0, 90.0]}, "method": "Plane-wave PAW DFT in our DFT code, in a periodic cell of 128 sites, at the perfect crystal's lattice at 0 K, with no spin–orbit coupling or zero-point energy. The learned potential PET-MAD proposed the starting structures, and gives none of the values. Structures and vibrations are r²SCAN's, without spin, with 0.25 eV of Gaussian smearing and k-points about 0.26 Å⁻¹ apart. Energies are single points on an interpolated mesh that is three times as fine, extrapolated from 0.15 eV of smearing to none, each with a search for lower electronic and magnetic states at 0.38 Å⁻¹. PBEsol and RPBE take those structures, scaled to their own volumes of the crystal. The smooth cutoff's middle is 450 eV in r²SCAN and 360 eV in the others. Each energy is corrected to zero pressure, by r²SCAN's stress and bulk modulus. The vibrations of form 2, the saddle of hop 5, the saddle of hop 6, the saddle of hop 7, the saddle of hop 9 and the saddle of hop 11 were run separately, in 149 minutes on an H100, and aren't among its listed runs.", "lab_check": "This method missed its lab check. The main method differed from the measured values of 12 energies of vacancies' formation and migration by 12% on average; 5 elements' activation energies of self-diffusion by 3% on average; 5 elements' diffusion coefficients at high temperatures by a factor of 6.9 on average (all too low); 7 tracers' activation energies in compounds by 27% on average (5 too high); and 4 tracers' diffusion coefficients in compounds by a factor of 110 on average (all too low). Those are in Al, Co, Cu, Mo, MoSi2, Ni2Si, Ni3Al, NiAl, TiAl and W, and we found no firm value for Ru, Rh or Ir. Only the compounds' tracers were outside our limits. Compounds were taken as exactly stoichiometric, though a slight excess of one element can move their energies by more than these misses.", "our_tests": "In r²SCAN, in five or six crystals of high symmetry, cells of over twice the size moved 24 single defects' formation energies by 2% on average (0.13 eV at most), and 10 vacancies' barriers by 2% (0.08 eV). One of those cells' 9 searches for an interstitial missed its lowest form, by 0.2 eV. Denser k-points moved such energies by under 1% on average, and prefactors by up to threefold. A second search, on another potential, repeated 20 of 20 defects' barriers, and VASP's single points differed on 13 by under 1% on average (0.04 eV at most). A search can still miss a lower form or route. ", "about": "As this defect travels it carries 1 Cu atom with it. A migration barrier is the highest saddle of the lowest route found on which the defect advances without end, over the lowest form that has the same atoms, which needn't lie on that route. How much it carries depends on its number too, so the activation energy adds its formation energy, with atoms taken from or given to the bulk. That is an effective energy at 300 °C, with the chemical potentials that the bulk's single defects set at the exact composition. Rates are from classical harmonic transition-state theory, with the forms in equilibrium with each other, and are poor for barriers under about 0.15 eV. All methods use r²SCAN's vibrations of all the free atoms, in which any mode under 1.0 THz counts as that, but for a saddle's unstable one. Diffusion is that of a walk on the listed hops. A hop with no prefactor of its own takes that of r²SCAN's limiting one, and a form with no vibrations of its own takes the entropy of r²SCAN's lowest. The walk's count of parallel paths can be threefold off. The temperatures stand for a working chip, an accelerated test and the hottest step in making its wiring, at zero pressure. The current's force isn't calculated here. Lengths are in Å, volumes in Å³, charges in e and moments in μB. Bader charges are rough, and are left out where the program found their basins unstable.", "search": {"about": "The potential tried the extra atom's hops, alone and in exchange with a neighbour. The defect could have at most two further misplaced atoms or empty sites, within about 5 Å. It sought no saddle over 7 eV. r²SCAN screened the likely hops by single points, and refined the lowest routes by climbing-image elastic bands.", "on the potential": {"forms": 9, "elastic bands": 519}, "in r²SCAN": {"single points": 32, "relaxations": 13, "elastic bands": 27}}, "effective formation energy of its lowest form, eV": {"r²SCAN": 3.24, "PBEsol": 3.23, "RPBE": 2.84, "spread": "0.40 eV, or 13% of their mean size"}, "supercell": [[8.3747, 0.0, 8.9542], [8.3747, 0.0, -8.9542], [8.3747, 10.2772, 0.0]], "perfect crystal, in r²SCAN": {"Al": {"mean Bader charge": 1.69, "mean Bader volume": 6.9}, "Cu": {"mean Bader charge": -0.56, "mean Bader volume": 13.73}}, "forms, with energies over each method's lowest": [{"form": 1, "energy, eV": {"r²SCAN": 0.0, "PBEsol": 0.0, "RPBE": 0.0}, "in r²SCAN": {"parts": [{"part": "Cu interstitial", "neighbours": {"Cu": "1 at 2.15, 2 at 2.21, 2 at 2.28", "Al": "1 at 2.41, 1 at 2.56"}, "Bader charge": -0.84, "Bader volume": 13.8}], "other atoms far off any site, with that distance": [["Cu", 0.81]], "structure": {"elements, in order": "Al32Cu97", "positions": [[8.3125, 0.1091, -5.9357], [10.7925, 2.5695, -7.7974], [4.1979, -0.0267, -1.527], [6.2221, 2.5692, -2.933], [4.1999, 0.0114, 2.9588], [6.3067, 2.5691, 1.4846], [12.5816, 0.0045, -1.484], [14.656, 2.5692, -2.9712], [12.5744, 5.1269, -5.9952], [14.6435, 7.6909, -7.4576], [8.3957, -0.0475, -1.4254], [10.5324, 2.569, -2.9283], [8.3724, -0.0136, 2.9721], [10.4806, 2.5691, 1.4943], [8.3585, -0.0133, 7.4091], [10.4183, 2.5691, 5.9343], [8.3958, 5.186, -1.4247], [10.475, 7.721, -2.9811], [8.3722, 5.1519, 2.9723], [10.4616, 7.7413, 1.5067], [16.733, 5.1516, -1.5447], [18.8497, 7.6945, -2.981], [12.4195, -0.0946, 2.9146], [14.7329, 2.5692, 1.6044], [12.5817, 5.134, -1.4839], [14.6524, 7.6853, -2.961], [12.4187, 5.2332, 2.9141], [14.6436, 7.7249, 1.4964], [12.5724, 5.1654, 7.4272], [14.6523, 7.7304, 5.9932], [16.6872, 5.0286, 3.0185], [18.8363, 7.6743, 1.5067], [2.0748, 0.0788, 1.508], [16.7532, 1.2523, 0.6104], [16.7534, 3.8854, 0.6111], [10.5253, 1.2642, -5.1418], [10.5249, 3.8736, -5.1422], [4.1666, 2.5693, -1.4535], [6.3054, -0.0356, -2.9482], [12.467, 1.2907, 5.2654], [12.4666, 3.8478, 5.2656], [6.3181, 1.2744, -0.7529], [6.3181, 3.8643, -0.7529], [12.5738, 2.5691, -6.0], [6.318, -0.0091, 1.4815], [4.3027, 1.2155, 0.6918], [4.3028, 3.923, 0.6918], [6.283, 1.2905, 3.7284], [14.6576, 3.8479, -5.2256], [12.584, 2.5693, -1.4638], [6.2745, 0.0132, 5.9669], [12.5867, 1.2926, -3.7418], [12.5864, 3.8458, -3.7418], [14.6577, 1.291, -0.7103], [14.6577, 3.8474, -0.71], [12.5382, 7.6607, -5.9758], [6.3179, 5.1475, 1.4817], [20.9186, 6.4289, 0.7238], [20.9285, 8.9596, 0.7129], [14.6515, 6.3749, -5.2139], [14.6587, 8.8569, -5.2114], [8.4005, 2.569, -1.449], [10.5193, -0.0427, -2.9403], [8.4945, 1.1839, -3.5507], [8.4951, 3.9546, -3.5495], [10.4898, 1.2707, -0.7235], [10.4897, 3.8676, -0.7236], [8.3764, 2.5691, 2.9744], [10.4331, -0.0157, 1.4537], [8.3859, 1.2867, 0.7466], [8.3857, 3.8513, 0.7468], [10.4459, 1.2729, 3.7151], [10.4456, 3.8654, 3.715], [16.7461, 2.5692, -1.5403], [10.4396, -0.03, 5.928], [8.3568, 1.2819, 5.1835], [8.3567, 3.8565, 5.1837], [2.1019, 1.2314, -0.8482], [18.8511, 3.9071, -0.8483], [8.3725, 7.7236, -1.4788], [10.5195, 5.1811, -2.9402], [16.7567, 6.4459, 5.2184], [16.729, 8.9722, 5.2003], [10.4802, 6.4557, -0.7304], [10.4554, 9.0082, -0.7228], [16.7471, 7.7361, -5.9747], [10.4326, 5.154, 1.4534], [8.3788, 6.4702, 0.7468], [8.3655, 9.0193, 0.7578], [10.4279, 6.4613, 3.7408], [18.8143, 9.0384, -5.2134], [16.7472, 7.6921, -1.4788], [10.4394, 5.1684, 5.9281], [16.729, 6.4434, -3.7536], [16.7567, 8.9696, -3.7359], [18.83, 6.4076, -0.7228], [18.8548, 8.9601, -0.7303], [12.5589, 2.5692, 3.0205], [14.6298, -0.0265, 1.4942], [12.5852, 1.295, 0.7653], [12.5852, 3.8434, 0.7653], [5.9613, 0.9247, -5.1623], [14.3345, 4.2148, 3.7918], [12.5619, 7.709, -1.5088], [14.649, 5.1252, -2.9871], [12.5642, 6.4282, -3.7538], [12.5784, 8.9992, -3.7757], [14.6553, 6.4121, -0.7261], [14.6485, 8.9879, -0.7212], [12.5383, 7.7549, 2.9783], [14.6298, 5.1652, 1.4942], [12.5538, 6.4561, 0.7128], [12.5439, 8.9867, 0.7238], [14.659, 6.5592, 3.7428], [14.6516, 9.0408, 3.7402], [20.9365, 7.7067, -1.5087], [14.6802, 5.174, 6.006], [12.5784, 6.4163, 5.1782], [12.5642, 8.9874, 5.2003], [6.2739, 6.428, -0.7211], [23.03, 9.0038, -0.726], [16.7472, 7.6792, 2.9795], [18.8241, 5.0599, 1.5078], [16.7401, 6.396, 0.7578], [16.7536, 8.9454, 0.7465], [10.4396, 6.3768, -5.2134], [18.8029, 8.9541, 3.7407], [7.4267, 2.5706, -5.0193], [9.0088, 2.5677, -6.4716]]}}}, {"form": 2, "energy, eV": {"r²SCAN": 0.12, "PBEsol": 0.13, "RPBE": 0.06}, "in r²SCAN": {"parts": [{"part": "Cu interstitial", "neighbours": {"Cu": "2 at 2.15, 1 at 2.35, 1 at 2.37, 1 at 2.72, 1 at 2.75, 1 at 2.76", "Al": "1 at 2.38, 1 at 2.39"}}], "dumbbell": "Cu and Cu share Cu's site, 2.14 Å apart along about ⟨10-1⟩.", "other atoms far off any site, with that distance": [["Cu", 0.93], ["Cu", 0.86]], "its vibrations' entropy over form 1's, with thermal expansion, in k": 0.1, "its share of these defects at 300 °C": 0.08}}], "hops, with energies likewise": [{"hop": 1, "from form": 1, "to form": 1, "moves": ["Cu goes 2.29 Å along about ⟨100⟩"], "saddle, eV": {"r²SCAN": 0.07, "PBEsol": 0.05, "RPBE": 0.04}}, {"hop": 2, "from form": 1, "to form": 1, "moves": ["Cu goes 1.85 Å along about ⟨010⟩, from Cu's site to Cu's site", "Cu goes 1.63 Å, from off the sites to Cu's site", "Cu goes 1.63 Å, from Cu's site to off the sites"], "saddle, eV": {"r²SCAN": 0.08, "PBEsol": 0.07, "RPBE": 0.06}, "r²SCAN Vineyard prefactor from form 1, THz": 2.4}, {"hop": 3, "from form": 1, "to form": 1, "moves": ["Cu goes 1.96 Å along about ⟨1-20⟩, from Cu's site to Cu's site", "Cu goes 1.64 Å, from off the sites to Cu's site", "Cu goes 1.64 Å, from Cu's site to off the sites"], "saddle, eV": {"r²SCAN": 0.07, "PBEsol": 0.05, "RPBE": 0.04}, "r²SCAN Vineyard prefactor from form 1, THz": 3.0}, {"hop": 4, "from form": 1, "to form": 1, "moves": ["Cu goes 1.66 Å, from Cu's site to off the sites", "Cu goes 1.61 Å along about ⟨221⟩, from off the sites to Cu's site"], "saddle, eV": {"r²SCAN": 0.1, "PBEsol": 0.09, "RPBE": 0.06}, "r²SCAN Vineyard prefactor from form 1, THz": 1.4}, {"hop": 5, "from form": 1, "to form": 2, "moves": ["Cu goes 1.66 Å", "Cu goes 1.1 Å along about ⟨-212⟩, from Cu's site to off the sites"], "saddle, eV": {"r²SCAN": 0.13, "PBEsol": 0.13, "RPBE": 0.07}, "r²SCAN Vineyard prefactor from form 1, THz": 1.3}, {"hop": 6, "from form": 1, "to form": 1, "moves": ["Cu goes 1.9 Å along about ⟨100⟩", "Cu goes 1.27 Å along about ⟨100⟩"], "saddle, eV": {"r²SCAN": 0.13, "PBEsol": 0.14, "RPBE": 0.09}, "r²SCAN Vineyard prefactor from form 1, THz": 2.9}, {"hop": 7, "from form": 1, "to form": 1, "moves": ["Cu goes 2.12 Å along about ⟨-212⟩, from Cu's site to Cu's site", "Cu goes 1.68 Å, from Cu's site to off the sites", "Cu goes 1.68 Å, from off the sites to Cu's site"], "saddle, eV": {"r²SCAN": 0.14, "PBEsol": 0.14, "RPBE": 0.09}, "r²SCAN Vineyard prefactor from form 1, THz": 1.2}, {"hop": 8, "from form": 1, "to form": 1, "moves": ["Cu goes 2.08 Å, from Cu's site to Cu's site", "Cu goes 1.96 Å along about ⟨1-11⟩, from off the sites to Cu's site", "Cu goes 1.34 Å along about ⟨10-1⟩, from Cu's site to off the sites"], "saddle, eV": {"r²SCAN": 0.16, "PBEsol": 0.17, "RPBE": 0.11}, "r²SCAN Vineyard prefactor from form 1, THz": 1.7}, {"hop": 9, "from form": 1, "to form": 1, "moves": ["Cu goes 2.23 Å along about ⟨112⟩, from Cu's site to Cu's site", "Cu goes 1.7 Å along about ⟨1-10⟩, from Cu's site to off the sites", "Cu goes 1.33 Å along about ⟨10-1⟩, from off the sites to Cu's site"], "saddle, eV": {"r²SCAN": 0.19, "PBEsol": 0.2, "RPBE": 0.15}, "r²SCAN Vineyard prefactor from form 1, THz": 1.9, "note": "To within 0.15 Å, its saddle is also that of hops 10, 11 and 12, and they share its rate in the diffusion."}, {"hop": 10, "from form": 1, "to form": 2, "moves": ["Cu goes 2.05 Å along about ⟨111⟩, from Cu's site to off the sites", "Cu goes 1.25 Å along about ⟨20-1⟩, from Cu's site to off the sites", "Cu goes 1.21 Å, from off the sites to Cu's site"], "saddle, eV": {"r²SCAN": 0.19, "PBEsol": 0.2, "RPBE": 0.15}, "r²SCAN Vineyard prefactor from form 1, THz": 1.9, "note": "To within 0.15 Å, its saddle is also that of hops 9, 11 and 12, and they share its rate in the diffusion."}, {"hop": 11, "from form": 1, "to form": 1, "moves": ["Cu goes 2.15 Å, from Cu's site to Cu's site", "Cu goes 1.99 Å along about ⟨1-11⟩, from off the sites to Cu's site", "Cu goes 1.33 Å along about ⟨10-1⟩, from Cu's site to off the sites"], "saddle, eV": {"r²SCAN": 0.19, "PBEsol": 0.2, "RPBE": 0.15}, "r²SCAN Vineyard prefactor from form 1, THz": 1.9, "note": "To within 0.15 Å, its saddle is also that of hops 9, 10 and 12, and they share its rate in the diffusion."}, {"hop": 12, "from form": 1, "to form": 1, "moves": ["Cu goes 2.04 Å, from Cu's site to Cu's site", "Cu goes 1.7 Å along about ⟨110⟩, from off the sites to Cu's site", "Cu goes 1.36 Å along about ⟨10-1⟩, from Cu's site to off the sites"], "saddle, eV": {"r²SCAN": 0.19, "PBEsol": 0.2, "RPBE": 0.15}, "r²SCAN Vineyard prefactor from form 1, THz": 1.9, "note": "To within 0.15 Å, its saddle is also that of hops 9, 10 and 11, and they share its rate in the diffusion."}], "directions": {"along a": {"the hops in one period of r²SCAN's route, each in some orientation and sense": [4, 4], "limiting hop": {"r²SCAN": 4, "PBEsol": 4, "RPBE": 4}, "migration barrier, eV": {"r²SCAN": 0.1, "PBEsol": 0.09, "RPBE": 0.06, "spread": "0.03 eV, or 38% of their mean size"}, "activation energy, with its formation, eV": {"r²SCAN": 3.34, "PBEsol": 3.32, "RPBE": 2.91, "spread": "0.43 eV, or 14% of their mean size"}, "r²SCAN migration volume": 0.1, "rates": {"r²SCAN unstable mode, i THz": 1.1, "r²SCAN Vineyard prefactor from form 1, in the fixed cell, THz": 1.4, "modes too soft to be harmonic, which count as 1.0 THz, with a slightly unstable one negative": [0.8, 1.0, 0.7], "prefactor with thermal expansion, as used, THz": 1.5, "log10 of the passages over one such saddle each way, per second, over the number of defects in the lowest form": {"100 °C": {"r²SCAN": 10.9, "PBEsol": 10.9, "RPBE": 11.3, "spread": 0.4}, "300 °C": {"r²SCAN": 11.3, "PBEsol": 11.4, "RPBE": 11.6, "spread": 0.3}, "400 °C": {"r²SCAN": 11.4, "PBEsol": 11.5, "RPBE": 11.7, "spread": 0.3}}}, "log10 of the defect's own diffusion coefficient at 300 °C, in cm²/s": {"r²SCAN": -3.2, "PBEsol": -3.2, "RPBE": -2.9}, "limiting saddle, in r²SCAN": {"moving atoms": [{"element": "Cu", "off the straight line": 0.16, "neighbours": {"Cu": "1 at 2.15, 1 at 2.18, 1 at 2.19, 1 at 2.29, 1 at 2.34", "Al": "1 at 2.30, 1 at 2.58"}, "Bader charge": -0.74, "Bader volume": 13.4}, {"element": "Cu", "off the straight line": 0.33, "neighbours": {"Cu": "1 at 2.15, 1 at 2.25, 1 at 2.42, 1 at 2.47, 1 at 2.51, 1 at 2.62", "Al": "1 at 2.32, 1 at 2.43, 1 at 2.79"}, "Bader charge": -0.76, "Bader volume": 13.9}], "structure": {"elements, in order": "Al32Cu97", "positions": [[8.4686, -0.0628, -6.0021], [10.5579, 2.5758, -7.5127], [4.2379, 0.0037, -1.5465], [6.2251, 2.4806, -3.0335], [4.1971, -0.0025, 2.9752], [6.2858, 2.5699, 1.5042], [12.5669, -0.002, -1.5073], [14.6465, 2.5623, -2.9776], [12.5877, 5.1366, -5.9863], [14.6716, 7.6757, -7.4832], [8.5279, 0.0183, -1.3686], [10.4677, 2.5662, -2.9813], [8.3512, 0.003, 3.0015], [10.5019, 2.5798, 1.5403], [8.3585, 0.0104, 7.4912], [10.2677, 2.7097, 6.0703], [8.3777, 5.1299, -1.5083], [10.444, 7.6779, -2.9541], [8.3965, 5.1121, 2.9649], [10.4809, 7.7121, 1.4921], [16.7483, 5.1713, -1.5257], [18.8635, 7.7169, -2.9703], [12.4066, -0.094, 2.8257], [14.6388, 2.672, 1.3209], [12.5494, 5.1506, -1.4999], [14.6314, 7.662, -2.9875], [12.5644, 5.1176, 2.9725], [14.6532, 7.7087, 1.5501], [12.5672, 5.1627, 7.4595], [14.658, 7.6965, 5.9903], [16.7638, 5.2064, 2.9813], [18.8595, 7.7184, 1.5264], [2.1213, 0.0132, 1.4633], [16.7457, 1.3095, 0.7871], [16.7652, 3.9226, 0.7083], [10.4947, 1.2806, -5.2168], [10.5464, 3.9083, -5.1846], [4.1777, 2.6186, -1.4179], [6.5817, -0.2049, -2.6322], [12.1289, 1.5403, 5.4113], [12.5624, 3.9157, 5.2274], [6.3089, 1.2808, -0.6917], [6.2897, 3.8396, -0.7606], [12.5767, 2.5596, -5.9648], [6.2903, 0.0056, 1.5259], [4.2184, 1.2725, 0.7211], [4.2158, 3.8727, 0.7457], [6.2775, 1.2782, 3.7554], [14.6487, 3.8416, -5.2245], [12.5724, 2.5787, -1.4837], [6.2797, -0.0052, 5.9799], [12.5668, 1.2892, -3.7383], [12.5756, 3.839, -3.7277], [14.6404, 1.2606, -0.744], [14.6438, 3.9129, -0.7815], [12.5846, 7.6797, -5.9697], [6.3027, 5.1264, 1.4709], [20.9379, 6.4307, 0.7299], [20.9554, 8.9617, 0.6953], [14.6729, 6.3538, -5.2171], [14.7593, 8.8288, -5.2729], [8.3611, 2.5546, -1.5208], [10.4833, 0.0061, -2.9891], [8.3769, 1.2576, -3.7625], [8.3645, 3.819, -3.7602], [10.508, 1.3207, -0.7272], [10.4629, 3.8577, -0.7271], [8.3682, 2.5762, 2.9965], [10.4095, 0.0105, 1.4451], [8.3844, 1.3226, 0.7699], [8.384, 3.8385, 0.7189], [10.4051, 1.2707, 3.73], [10.4926, 3.8321, 3.7759], [16.6848, 2.578, -1.4229], [10.393, -0.032, 5.9903], [8.3465, 1.2987, 5.2346], [8.317, 3.8845, 5.1951], [2.1004, 1.2911, -0.7611], [18.8442, 3.9203, -0.7075], [8.3781, 7.7078, -1.4761], [10.4571, 5.1234, -2.9752], [16.7446, 6.4188, 5.2198], [16.7285, 8.9832, 5.2384], [10.47, 6.4089, -0.7244], [10.4805, 9.0036, -0.7371], [16.796, 7.6504, -5.9954], [10.476, 5.1364, 1.5009], [8.3914, 6.4063, 0.7237], [8.3832, 8.9788, 0.7349], [10.4867, 6.4054, 3.7445], [18.88, 8.9881, -5.2139], [16.7343, 7.755, -1.51], [10.4649, 5.1916, 5.9713], [16.7499, 6.4406, -3.7558], [16.812, 8.961, -3.7719], [18.8359, 6.4429, -0.7196], [18.882, 8.98, -0.7257], [12.6584, 2.4757, 3.0535], [14.6486, -0.0103, 1.5], [12.5626, 1.2897, 0.7272], [12.5433, 3.8603, 0.7335], [5.4314, 0.4337, -4.3848], [14.6775, 3.9383, 3.7258], [12.5565, 7.7081, -1.4842], [14.6439, 5.1341, -2.9896], [12.5537, 6.3882, -3.7459], [12.4796, 8.8907, -3.7407], [14.6539, 6.4291, -0.7303], [14.6577, 8.9385, -0.5965], [12.5623, 7.7037, 2.9908], [14.6544, 5.174, 1.4808], [12.5631, 6.4345, 0.7359], [12.5592, 8.9901, 0.7376], [14.6493, 6.4368, 3.7552], [14.6522, 8.9986, 3.7684], [20.9531, 7.7031, -1.4954], [14.664, 5.116, 5.9688], [12.5707, 6.4426, 5.2123], [12.5723, 8.9884, 5.2136], [6.2913, 6.4008, -0.739], [23.0395, 8.9882, -0.7327], [16.7438, 7.7176, 3.01], [18.8499, 5.1525, 1.516], [16.7528, 6.4631, 0.7207], [16.7592, 8.9769, 0.7805], [10.4843, 6.4406, -5.1943], [18.788, 8.9908, 3.7568], [6.739, 1.5967, -5.6316], [8.6309, 2.7469, -6.0533]]}}}, "along b": {"the hops in one period of r²SCAN's route, each in some orientation and sense": [3, 3], "limiting hop": {"r²SCAN": 3, "PBEsol": 3, "RPBE": 3}, "migration barrier, eV": {"r²SCAN": 0.07, "PBEsol": 0.05, "RPBE": 0.04, "spread": "0.03 eV"}, "activation energy, with its formation, eV": {"r²SCAN": 3.31, "PBEsol": 3.27, "RPBE": 2.88, "spread": "0.43 eV, or 14% of their mean size"}, "r²SCAN migration volume": 0.1, "rates": {"r²SCAN unstable mode, i THz": 0.7, "r²SCAN Vineyard prefactor from form 1, in the fixed cell, THz": 3.0, "modes too soft to be harmonic, which count as 1.0 THz, with a slightly unstable one negative": [0.8, 1.0, 0.5], "prefactor with thermal expansion, as used, THz": 3.2, "log10 of the passages over one such saddle each way, per second, over the number of defects in the lowest form": {"100 °C": {"r²SCAN": 11.6, "PBEsol": 11.9, "RPBE": 12.0, "spread": 0.4}, "300 °C": {"r²SCAN": 11.9, "PBEsol": 12.1, "RPBE": 12.2, "spread": 0.3}, "400 °C": {"r²SCAN": 12.0, "PBEsol": 12.2, "RPBE": 12.2, "spread": 0.2}}}, "log10 of the defect's own diffusion coefficient at 300 °C, in cm²/s": {"r²SCAN": -2.4, "PBEsol": -2.3, "RPBE": -2.3}, "limiting saddle, in r²SCAN": {"moving atoms": [{"element": "Cu", "off the straight line": 0.25, "neighbours": {"Cu": "1 at 2.12, 1 at 2.14, 1 at 2.25, 2 at 2.50, 1 at 2.62", "Al": "1 at 2.34, 1 at 2.48"}, "Bader charge": -0.69, "Bader volume": 13.3}, {"element": "Cu", "off the straight line": 0.44, "neighbours": {"Cu": "1 at 2.12, 1 at 2.18, 1 at 2.31, 1 at 2.46, 1 at 2.50, 1 at 2.76", "Al": "1 at 2.35, 1 at 2.44"}, "Bader charge": -0.66, "Bader volume": 13.4}, {"element": "Cu", "off the straight line": 0.45, "neighbours": {"Cu": "1 at 2.14, 1 at 2.24, 1 at 2.36, 1 at 2.44, 1 at 2.53, 1 at 2.62", "Al": "1 at 2.41, 1 at 2.42"}, "Bader charge": -0.61, "Bader volume": 13.3}], "structure": {"elements, in order": "Al32Cu97", "positions": [[8.3572, -0.0082, -5.9943], [10.5054, 2.5654, -7.5088], [4.1634, -0.0033, -1.4873], [6.2651, 2.6075, -2.797], [4.1726, 0.0034, 2.9706], [6.2809, 2.5446, 1.5152], [12.5571, -0.007, -1.5164], [14.6559, 2.5353, -2.9632], [12.5426, 5.0822, -6.0067], [14.6583, 7.6383, -7.5129], [8.4072, -0.0042, -1.4612], [10.4489, 2.5656, -2.9953], [8.3814, 0.0028, 2.9746], [10.4854, 2.5646, 1.4882], [8.3763, -0.0079, 7.4406], [10.4856, 2.5617, 5.96], [8.3826, 5.1146, -1.5216], [10.4845, 7.7067, -2.9969], [8.3975, 5.0794, 2.9524], [10.4791, 7.6998, 1.4638], [16.7521, 5.1478, -1.5272], [18.8296, 7.702, -2.9967], [12.4419, -0.028, 2.8941], [14.6677, 2.6097, 1.44], [12.5572, 5.1424, -1.5206], [14.6478, 7.632, -2.8693], [12.51, 5.2008, 2.9275], [14.649, 7.7356, 1.5093], [12.5559, 5.1238, 7.4387], [14.6532, 7.7515, 6.0027], [16.7648, 5.1874, 2.9464], [18.8452, 7.7015, 1.4817], [2.0757, -0.0045, 1.4813], [16.7422, 1.2818, 0.72], [16.7578, 3.8719, 0.693], [10.4547, 1.2693, -5.2169], [10.4811, 3.8662, -5.2136], [4.1625, 2.5566, -1.4739], [6.299, -0.0452, -2.7045], [12.6122, 1.3003, 5.1884], [12.5799, 3.8354, 5.1958], [6.2816, 1.2838, -0.6505], [6.284, 3.8753, -0.6909], [12.5415, 2.539, -5.9745], [6.2816, 0.001, 1.5074], [4.1765, 1.2741, 0.7382], [4.1869, 3.8343, 0.7208], [6.2806, 1.2542, 3.7522], [14.6576, 3.7074, -5.2091], [12.5615, 2.5671, -1.5037], [6.2802, 0.0055, 5.9854], [12.5511, 1.284, -3.7491], [12.5658, 3.844, -3.7527], [14.656, 1.2642, -0.727], [14.6567, 3.8515, -0.7432], [12.539, 7.6485, -6.0118], [6.2859, 5.0911, 1.4759], [20.928, 6.4025, 0.7106], [20.9361, 8.9657, 0.7078], [14.6453, 6.0591, -5.1849], [14.7344, 8.2959, -5.1801], [8.3921, 2.5562, -1.4836], [10.4455, -0.0053, -3.0032], [8.3296, 1.2675, -3.7496], [8.3264, 3.8145, -3.7934], [10.4806, 1.281, -0.7508], [10.475, 3.8551, -0.7525], [8.3979, 2.5421, 2.978], [10.4394, -0.0067, 1.4497], [8.3885, 1.2885, 0.7432], [8.3884, 3.8272, 0.7222], [10.4739, 1.2816, 3.7354], [10.4838, 3.8471, 3.7323], [16.7522, 2.5658, -1.5037], [10.4895, -0.0067, 5.9435], [8.3829, 1.2839, 5.2065], [8.3773, 3.8451, 5.1976], [2.0818, 1.2687, -0.7546], [18.8403, 3.8618, -0.7638], [8.3763, 7.6973, -1.5022], [10.4569, 5.1286, -3.0112], [16.7414, 6.4164, 5.1962], [16.7531, 8.9797, 5.2061], [10.4671, 6.4103, -0.7652], [10.4568, 8.9917, -0.7514], [16.8331, 7.6309, -6.0398], [10.4625, 5.1344, 1.4621], [8.3847, 6.3969, 0.7001], [8.3647, 8.9777, 0.7263], [10.4705, 6.4078, 3.7399], [18.8165, 8.9983, -5.219], [16.7561, 7.7119, -1.494], [10.467, 5.137, 5.9431], [16.7265, 6.4415, -3.7766], [16.7001, 8.9944, -3.7574], [18.8418, 6.4116, -0.7535], [18.8504, 8.9838, -0.7546], [12.5785, 2.5968, 2.9508], [14.6328, -0.0204, 1.5215], [12.5679, 1.2899, 0.7159], [12.5624, 3.86, 0.7129], [6.1208, 0.1324, -4.9393], [14.5963, 4.3893, 3.8054], [12.5483, 7.715, -1.4974], [14.6562, 5.0699, -2.95], [12.5706, 6.4283, -3.7664], [12.6241, 8.9903, -3.7837], [14.6545, 6.3936, -0.7123], [14.6515, 8.9614, -0.6533], [12.5288, 7.7472, 2.9732], [14.6512, 5.1805, 1.4662], [12.5559, 6.4441, 0.7075], [12.5423, 8.9934, 0.7343], [14.6553, 6.6686, 3.7514], [14.6523, 9.0757, 3.7541], [20.9337, 7.6942, -1.5068], [14.6582, 5.21, 6.0459], [12.5747, 6.4158, 5.1921], [12.5494, 8.9814, 5.2015], [6.2816, 6.4189, -0.7325], [23.029, 9.0045, -0.7257], [16.7712, 7.7384, 2.9727], [18.8396, 5.1308, 1.4709], [16.7531, 6.44, 0.7169], [16.7576, 8.9818, 0.7391], [10.4692, 6.4146, -5.2208], [18.8381, 8.9847, 3.7388], [6.4607, 2.2229, -5.1085], [8.5229, 2.6242, -6.0799]]}}}, "along c": {"the hops in one period of r²SCAN's route, each in some orientation and sense": [12, 7], "limiting hop": {"r²SCAN": 12, "PBEsol": 10, "RPBE": 9}, "migration barrier, eV": {"r²SCAN": 0.19, "PBEsol": 0.2, "RPBE": 0.15, "spread": "0.06 eV, or 31% of their mean size"}, "activation energy, with its formation, eV": {"r²SCAN": 3.44, "PBEsol": 3.43, "RPBE": 2.99, "spread": "0.45 eV, or 14% of their mean size"}, "r²SCAN migration volume": 0.3, "rates": {"r²SCAN unstable mode, i THz": 0.9, "r²SCAN Vineyard prefactor from form 1, in the fixed cell, THz": 1.9, "modes too soft to be harmonic, which count as 1.0 THz, with a slightly unstable one negative": [0.8, 1.0, 0.6], "prefactor with thermal expansion, as used, THz": 2.2, "prefactor in a method with another limiting hop or lowest form, from r²SCAN's vibrations of those, with thermal expansion, as used, THz": {"PBEsol": 2.2, "RPBE": 2.2}, "log10 of the passages over one such saddle each way, per second, over the number of defects in the lowest form": {"100 °C": {"r²SCAN": 9.7, "PBEsol": 9.6, "RPBE": 10.4, "spread": 0.8}, "300 °C": {"r²SCAN": 10.6, "PBEsol": 10.6, "RPBE": 11.1, "spread": 0.5}, "400 °C": {"r²SCAN": 10.9, "PBEsol": 10.8, "RPBE": 11.3, "spread": 0.5}}}, "log10 of the defect's own diffusion coefficient at 300 °C, in cm²/s": {"r²SCAN": -3.8, "PBEsol": -3.9, "RPBE": -3.5}, "limiting saddle, in r²SCAN": {"moving atoms": [{"element": "Cu", "off the straight line": 0.47, "neighbours": {"Cu": "1 at 2.13, 1 at 2.16, 1 at 2.42, 1 at 2.45, 1 at 2.53", "Al": "1 at 2.26, 1 at 2.33, 1 at 2.57"}, "Bader charge": -1.05, "Bader volume": 14.7}, {"element": "Cu", "off the straight line": 0.48, "neighbours": {"Cu": "1 at 2.13, 1 at 2.27, 1 at 2.32, 1 at 2.41, 1 at 2.46, 1 at 2.57, 1 at 2.70", "Al": "1 at 2.21"}, "Bader charge": -0.57, "Bader volume": 12.9}, {"element": "Cu", "off the straight line": 0.39, "neighbours": {"Cu": "1 at 2.16, 1 at 2.24, 2 at 2.35, 1 at 2.46, 1 at 2.52, 1 at 2.66", "Al": "1 at 2.48"}, "Bader charge": -0.39, "Bader volume": 12.5}], "structure": {"elements, in order": "Al32Cu97", "positions": [[8.3174, 0.0127, -5.9911], [10.4826, 2.5748, -7.4675], [4.2049, 0.0139, -1.5083], [6.2229, 2.7296, -2.6148], [4.1818, 0.0061, 2.9911], [6.2829, 2.5744, 1.5532], [12.6048, -0.0076, -1.4819], [14.6668, 2.6178, -3.0365], [12.5635, 5.1328, -5.9621], [14.6797, 7.6965, -7.4754], [8.4052, -0.0178, -1.438], [10.5271, 2.5906, -2.9496], [8.3596, 0.0048, 3.0016], [10.4888, 2.5579, 1.5049], [8.3686, -0.0203, 7.4794], [10.4963, 2.5585, 5.9713], [8.3756, 5.0873, -1.5216], [10.474, 7.6837, -2.9724], [8.3912, 5.1488, 2.9921], [10.4982, 7.6851, 1.5111], [16.7677, 5.1699, -1.526], [18.8467, 7.6948, -2.9853], [12.2801, -0.1386, 3.0104], [14.7041, 2.7349, 1.3414], [12.5574, 5.1613, -1.5178], [14.6615, 7.7354, -2.9783], [12.5492, 5.1537, 2.942], [14.6473, 7.73, 1.4714], [12.5797, 5.1015, 7.4399], [14.6566, 7.6504, 5.8509], [16.7606, 5.1363, 2.9471], [18.8575, 7.7085, 1.5127], [2.0747, -0.0026, 1.4991], [16.7695, 1.3215, 0.7136], [16.7885, 3.9034, 0.689], [10.4708, 1.2805, -5.211], [10.4629, 3.8543, -5.2045], [4.131, 2.555, -1.4187], [6.3236, 0.0272, -2.9372], [12.6351, 1.2877, 5.176], [12.5832, 3.8261, 5.196], [6.2831, 1.2714, -0.6476], [6.2944, 3.9072, -0.5811], [12.5572, 2.5727, -5.9427], [6.2812, 0.0031, 1.5086], [4.1785, 1.2835, 0.7671], [4.1825, 3.8538, 0.77], [6.2828, 1.2898, 3.7398], [14.6646, 3.8853, -5.2061], [12.5789, 2.5863, -1.4819], [6.2856, 0.0112, 5.9076], [12.5744, 1.2949, -3.732], [12.5678, 3.8673, -3.74], [14.6739, 1.3875, -0.8994], [14.6659, 3.937, -0.8048], [12.5651, 7.6703, -5.9695], [6.2876, 5.1562, 1.5398], [20.9536, 6.4162, 0.7225], [20.9622, 8.9539, 0.717], [14.6642, 6.4422, -5.2151], [14.6238, 9.005, -5.1927], [8.4212, 2.5516, -1.4185], [10.5472, -0.0381, -2.9489], [8.5893, 1.2237, -3.5951], [8.3367, 3.7586, -3.769], [10.5106, 1.2724, -0.7178], [10.4824, 3.8668, -0.7229], [8.3819, 2.5783, 3.0143], [10.4122, -0.0074, 1.461], [8.3769, 1.296, 0.773], [8.3997, 3.844, 0.7754], [10.4331, 1.2914, 3.7594], [10.4979, 3.854, 3.7371], [16.7748, 2.5933, -1.5055], [10.4838, -0.0023, 5.9575], [8.377, 1.2895, 5.2406], [8.4051, 3.864, 5.209], [2.0918, 1.2576, -0.7381], [18.8493, 3.8666, -0.7428], [8.3964, 7.6415, -1.5311], [10.451, 5.1254, -2.995], [16.7603, 6.3824, 5.177], [16.7319, 8.9768, 5.2384], [10.464, 6.4134, -0.7333], [10.5037, 8.988, -0.758], [16.7519, 7.7242, -5.9754], [10.4795, 5.1312, 1.4916], [8.3829, 6.3793, 0.7243], [8.4897, 8.8781, 0.6863], [10.4671, 6.4207, 3.7421], [18.827, 9.0116, -5.209], [16.7617, 7.7238, -1.4969], [10.4853, 5.1322, 5.9588], [16.7577, 6.45, -3.7507], [16.7586, 8.9975, -3.7439], [18.8606, 6.4109, -0.734], [18.8684, 8.9741, -0.7235], [12.5845, 2.5706, 2.9736], [14.841, -0.2012, 0.8152], [12.6175, 1.26, 0.7524], [12.5602, 3.869, 0.7119], [5.903, 0.8378, -6.335], [14.6355, 4.011, 3.6784], [12.5722, 7.7197, -1.495], [14.6683, 5.1746, -3.0106], [12.5648, 6.4315, -3.7453], [12.5523, 8.9766, -3.7281], [14.6661, 6.4547, -0.7621], [14.6602, 9.0119, -0.7279], [12.5569, 7.7236, 2.9892], [14.6603, 5.2081, 1.4416], [12.5624, 6.4507, 0.7104], [12.5593, 9.007, 0.7359], [14.6508, 6.4527, 3.688], [14.6525, 9.0098, 3.7074], [20.9238, 7.6551, -1.5296], [14.6666, 5.1647, 5.9447], [12.5573, 6.393, 5.1818], [12.5753, 8.9741, 5.211], [6.2915, 6.3767, -0.7431], [23.0256, 8.8242, -1.0334], [16.7301, 7.6998, 2.9793], [18.8585, 5.1461, 1.4913], [16.7669, 6.4513, 0.7161], [16.7446, 8.9805, 0.748], [10.47, 6.3985, -5.2146], [18.7462, 8.9347, 3.781], [6.6369, 1.8256, -4.5916], [8.406, 2.5791, -6.0488]]}}}}, "for reference, copper's vacancy, calculated alike": {"migration barrier, eV": {"r²SCAN": 0.81, "PBEsol": 0.82, "RPBE": 0.69}, "activation energy, with its formation, eV": {"r²SCAN": 1.96, "PBEsol": 2.07, "RPBE": 1.68}}, "run_times": ["r²SCAN relaxation of the crystal, and its stresses in each functional, in our DFT code (8 atoms): 138 s on 16 vCPUs (AMD EPYC).", "r²SCAN relaxation in our DFT code (128 atoms): 7 s on one H200.", "r²SCAN single point, with a search for lower electronic states, in our DFT code (128 atoms): 22 s on one H200.", "PBEsol single point, with a search for lower electronic states, in our DFT code (128 atoms): 14 s on one H200.", "RPBE single point, with a search for lower electronic states, in our DFT code (128 atoms): 14 s on one H200.", "r²SCAN vibrations in our DFT code, 2 runs (128 atoms): 21 s each on one H200.", "search for forms and paths on a learned potential (129 atoms): 12,267 s on 16 vCPUs (Intel Xeon).", "r²SCAN single points on proposed structures in our DFT code, 8 runs (129 atoms): 10 to 21 s each on one H100.", "r²SCAN relaxation in our DFT code, 15 runs (129 atoms): 10 to 24 s each on one H100.", "r²SCAN climbing-image elastic band in our DFT code, 34 runs (129 atoms): 36 to 88 s each on one H100.", "r²SCAN single point, with a search for lower electronic states, in our DFT code, 4 runs (129 atoms): 29 to 35 s each on one H100.", "PBEsol single point, with a search for lower electronic states, in our DFT code, 2 runs (129 atoms): 31 to 32 s each on one H100.", "RPBE single point, with a search for lower electronic states, in our DFT code, 3 runs (129 atoms): 18 s each on one H100.", "r²SCAN single point, with a search for lower electronic states, in our DFT code, 10 runs (129 atoms): 449 to 1,616 s each on 16 vCPUs (AMD EPYC, AMD EPYC 9755, Intel Xeon, Intel Xeon 6975P-C).", "PBEsol single point, with a search for lower electronic states, in our DFT code, 12 runs (129 atoms): 181 to 618 s each on 16 vCPUs (AMD EPYC, AMD EPYC 9R45, Intel Xeon, Intel Xeon 6975P-C, Intel Xeon Platinum 8488C).", "r²SCAN vibrations, for some of the atoms, in our DFT code, 2 runs (129 atoms): 155 to 167 s each on one H100.", "r²SCAN vibrations, for some of the atoms, in our DFT code, 53 runs (129 atoms): 3,397 to 12,424 s each on 16 vCPUs (AMD EPYC, AMD EPYC 9755, Intel Xeon, Intel Xeon 6975P-C).", "RPBE single point, with a search for lower electronic states, in our DFT code, 11 runs (129 atoms): 239 to 612 s each on 16 vCPUs (AMD EPYC, AMD EPYC 9755, Intel Xeon, Intel Xeon 6975P-C).", "search for forms and paths on a learned potential (129 atoms): 9,724 s on 32 vCPUs (AMD EPYC).", "r²SCAN relaxation in our DFT code (129 atoms): 141 s on 16 vCPUs (AMD EPYC)."]}